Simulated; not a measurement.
{"subject": "Diffusion of Cl in place of Si, with one Si vacancy, along the coincidence interface of C54 TiSi2(001) with Si-terminated 3C-SiC(111)", "series": ["Vacancies, alone or with a guest, diffusing along the coincidence interface of C54 TiSi2(001) with Si-terminated 3C-SiC(111), in which the moving element changes", "Diffusion of Cl in place of Si, with one Si vacancy, along interfaces of TiSi2 (C54), in which the liner or cap changes"], "method": "Plane-wave PAW r²SCAN, at a cutoff of 390 eV, with no spin–orbit coupling, zero-point energy, tunnelling or entropy. The periodic cell has 119 sites and one defect, 8.2 Å from its images. Its size is fixed, as are the atoms at its second interface, 14.9 Å away through the TiSi2 and 10.3 Å on the other side. The perfect crystal's cell has 96 sites, and meshes that are about as dense. A learned potential proposed the defect's forms and the hops between them, some of several atoms at once, from 4.5 Å into the TiSi2, where heights are negative, to 1.0 Å beyond the interface. Any Si site of the SiC in that zone counted as the wire's do. The guest wasn't tried on the other sites of the SiC or inside that, where it may lie lower. An optimiser of ours then relaxed on r²SCAN's forces the forms that might be lowest, and the forms and saddles of the lowest routes, aiming at 0.03 eV/Å, on 6 k-points and with a Gaussian smearing of 0.25 eV. Those runs had no spin. It passed by those of the host's hops that the potential, corrected by the case's DFT results, put about 0.3 eV or more under their route's top. For some lesser hop it found only a path that stays under the route's top, and no saddle. Hops in which atoms pass from site to site in a ring round the cell, or that take an antisite about half its width from the rest of the defect, were left out. Each relaxed hop was traced from end to end, in steps that move no atom by more than about 1 Å, so a short one may have no points but its ends and its top. No frequencies were calculated. Each energy is a single point on 39 k-points, with a search for lower electronic states, extrapolated from a smearing of 0.15 eV. There the program solves a few k-points and interpolates to the rest, and the search's trials take a coarser mesh. The other methods are such single points on r²SCAN's deciding structures, on 39 k-points, scaled to their own volume of TiSi2: PBEsol (390 eV, lengths × 0.996) and RPBE (390 eV, lengths × 1.0114). Lengths, charges and moments are r²SCAN's. A route is a chain of hops that carries Cl on without end, at least partly along the named direction, and its migration barrier is its highest point over that defect's lowest form. A guest and its vacancy or extra atom travel together, within about half the cell's width, so routes on which they part are left out. Of the host's atoms only Si was sent from site to site, so forms and routes with antisites weren't sought, though any that turned up count. They could raise or lower the barrier. Each migration barrier counts from the lowest state in its own cell, so where the interface binds the mover it can have a higher one than the crystal and still carry more.", "known_errors": "In random cases without a gap, a second search, twice as hard and on another potential, changed the easiest direction's value by 0.03 eV on average (2% of the mean value), and by over 0.1 eV in 4 of 32, and the other direction's by 0.02 eV on average (1% of the mean value), and by over 0.1 eV in 3 of 32. In tests, mostly of metals' grain boundaries, a new search in a cell of about twice the area changed the easiest direction's value by 0.15 eV on average (8% of the mean value), and by over 0.1 eV in 7 of 12, and the other direction's by 0.13 eV on average (6% of the mean value), and by over 0.1 eV in 3 of 11. One ordered boundary or interface at 0 K isn't a real one, which is more disordered and has many routes. ", "lab_check": "This sort missed its lab check, of activation energies along wires' interfaces. Differences between liners or caps were off by 0.39 eV, or 128% of their measured size. Real liners and caps are often amorphous, and ours are crystals.", "clean_interface": {"method": "r²SCAN", "surface_cells_of_wire_and_partner": [3, 7], "angle_between_their_shortest_lattice_vectors_deg": 10.7, "wire_strain_percent": 0, "partner_principal_strains_percent": [1.6, 1.0], "wire_thickness_A": 14.9, "partner_thickness_A": 10.3, "wire_atoms_in_a_full_layer": 9, "wire_atoms_added_at_the_interface": 0, "wires_outer_layers": [{"atoms": 9, "spacing_from_the_partners_first_layer_A": 2.26}], "pairs_across_the_interface": {"Si-C": {"shortest_A": 3.11}, "Si-Si": {"shortest_A": 2.36, "within_2.66_A": {"pairs_per_nm2": 10.2, "mean_A": 2.51}}, "Ti-C": {"shortest_A": 2.49, "within_2.83_A": {"pairs_per_nm2": 3.4, "mean_A": 2.57}}, "Ti-Si": {"shortest_A": 2.61, "within_3.25_A": {"pairs_per_nm2": 15.3, "mean_A": 2.81}}}, "work_of_separation_J_m2": 2.83, "parted_face": "The faces keep the interface's own arrangement or number of atoms, so they aren't both perfect.", "work_of_adhesion_against_a_perfect_face_J_m2": 2.8, "work_of_parting_one_layer_within_the_wire_J_m2": 2.85, "found_by": "learned potentials' searches over translations and the number of the wire's formula units, with the lowest forms relaxed in r²SCAN. The orientation and termination were chosen, and the interface was kept sharp.", "antisites": "The clean interface already has Ti on a site of the crystal's Si (0.8 Å from the plane) and Si on a site of the crystal's Ti (1.4 Å from the plane). Sites here are named by their atoms in the clean cell. So a guest or vacancy in such an atom's place is really on the other sublattice, and its binding includes that antisite's removal, while the other element in its place restores the crystal's order."}, "in_the_perfect_crystal": [{"defect": "Cl in place of Si, with one Si vacancy", "searched": {"PET-MAD": {"starts": 48, "forms": 19, "paths": 69}, "r²SCAN": {"forms": 6, "paths": 5, "further_tops_looked_at": 7}}, "forms": [{"form": "A", "Cl": {"neighbours_A": {"Ti": [2.47, 2.54, 2.6, 2.71, 2.78], "Si": [2.78, 2.87, 2.88, 2.99, 3.13]}, "next_atom_beyond_those_A": 3.19, "Voronoi_volume_A3": 16.4, "from_the_nearest_Si_site_A": 0.13, "Bader_charge_e": -0.83}, "emptiest_Si_site_before_it_was_emptied": {"neighbours_A": {"Si": [2.52, 2.52, 2.67, 2.79, 2.79, 3.19, 3.19, 3.19, 3.19], "Ti": [2.55, 2.55, 2.74, 2.74, 2.78]}, "next_atom_beyond_those_A": 4.18, "Voronoi_volume_A3": 13.9}, "nearest_atom_to_that_site_now_A": 2.4, "Cl_to_that_A": 2.4, "over_the_lowest_form_eV": {"r²SCAN": 0.0}}, {"form": "B", "Cl": {"neighbours_A": {"Ti": [2.35, 2.54, 2.58, 2.64], "Si": [2.73, 2.96, 2.98]}, "next_atom_beyond_those_A": 3.06, "Voronoi_volume_A3": 16.5, "from_the_nearest_Si_site_A": 0.39, "Bader_charge_e": -0.84}, "emptiest_Si_site_before_it_was_emptied": {"neighbours_A": {"Si": [2.52, 2.52, 2.67, 2.79, 2.79, 3.19, 3.19, 3.19, 3.19], "Ti": [2.55, 2.55, 2.74, 2.74, 2.78]}, "next_atom_beyond_those_A": 4.18, "Voronoi_volume_A3": 13.9}, "nearest_atom_to_that_site_now_A": 2.4, "Cl_to_that_A": 2.4, "over_the_lowest_form_eV": {"r²SCAN": 0.29}}, {"form": "C", "Cl": {"neighbours_A": {"Ti": [2.5, 2.5, 2.62, 2.62, 2.73], "Si": [2.8, 2.83, 2.83, 2.93, 2.93, 3.22, 3.22, 3.24, 3.24]}, "next_atom_beyond_those_A": 4.17, "Voronoi_volume_A3": 14.8, "from_the_nearest_Si_site_A": 0.02, "Bader_charge_e": -0.83}, "emptiest_Si_site_before_it_was_emptied": {"neighbours_A": {"Si": [2.52, 2.52, 2.67, 2.79, 2.79, 3.19, 3.19, 3.19, 3.19], "Ti": [2.55, 2.55, 2.74, 2.74, 2.78]}, "next_atom_beyond_those_A": 4.18, "Voronoi_volume_A3": 13.9}, "nearest_atom_to_that_site_now_A": 2.43, "Cl_to_that_A": 5.47, "over_the_lowest_form_eV": {"r²SCAN": 0.81}}, {"form": "D", "Cl": {"neighbours_A": {"Ti": [2.49, 2.51, 2.63, 2.68, 2.76], "Si": [2.78, 2.8, 2.83, 2.94, 2.94, 3.21, 3.23, 3.24, 3.24]}, "next_atom_beyond_those_A": 4.14, "Voronoi_volume_A3": 15.0, "from_the_nearest_Si_site_A": 0.04, "Bader_charge_e": -0.83}, "emptiest_Si_site_before_it_was_emptied": {"neighbours_A": {"Si": [2.52, 2.52, 2.67, 2.79, 2.79, 3.19, 3.19, 3.19, 3.19], "Ti": [2.55, 2.55, 2.74, 2.74, 2.78]}, "next_atom_beyond_those_A": 4.18, "Voronoi_volume_A3": 13.9}, "nearest_atom_to_that_site_now_A": 2.51, "Cl_to_that_A": 4.72, "over_the_lowest_form_eV": {"r²SCAN": 0.88}}], "main_hops": [{"hop": 1, "between_forms": ["B", "B"], "atoms_that_move_A": [["Cl", 2.01]], "Cl_at_the_top": {"neighbours_A": {"Ti": [2.25, 2.4, 2.4], "Si": [2.77, 2.77]}, "next_atom_beyond_those_A": 3.21, "Voronoi_volume_A3": 17.9, "Bader_charge_e": -0.82}, "top_over_its_two_ends_eV": {"r²SCAN": [0.45, 0.45]}, "top_over_the_lowest_form_eV": {"r²SCAN": 0.74}}, {"hop": 2, "between_forms": ["one that isn't listed", "D"], "atoms_that_move_A": [["Si", 2.5]], "Si_at_the_top": {"neighbours_A": {"Si": [2.31, 2.44], "Ti": [2.5, 2.51, 2.58, 2.66]}, "next_atom_beyond_those_A": 3.16, "Voronoi_volume_A3": 16.5, "Bader_charge_e": -0.75}, "top_over_the_lowest_form_eV": {"r²SCAN": 1.05}}, {"hop": 3, "between_forms": ["C", "D"], "atoms_that_move_A": [["Si", 2.56]], "Si_at_the_top": {"neighbours_A": {"Si": [2.29, 2.46], "Ti": [2.5, 2.51, 2.61, 2.69]}, "next_atom_beyond_those_A": 3.27, "Voronoi_volume_A3": 16.6, "Bader_charge_e": -0.69}, "top_over_its_two_ends_eV": {"r²SCAN": [0.34, 0.28]}, "top_over_the_lowest_form_eV": {"r²SCAN": 1.16}}], "lowest_route_in_any_direction": {"hops_in_a_repeat": 18, "repeat_A": 4.78, "highest_hop": 3, "migration_barrier_eV": {"r²SCAN": 1.16, "PBEsol": 1.19, "RPBE": 1.13}}}], "at_the_interface": [{"defect": "Cl in place of Si, with one Si vacancy", "searched": {"PET-MAD": {"starts": 164, "forms": 141, "paths": 406}, "r²SCAN": {"forms": 39, "paths": 27, "further_tops_looked_at": 34}}, "forms": [{"form": "A", "Cl": {"height_A": -1.17, "neighbours_A": {"Ti": [2.4, 2.48, 2.52]}, "next_atom_beyond_those_A": 2.78, "Voronoi_volume_A3": 17.2, "from_the_nearest_Si_site_A": 0.42, "Bader_charge_e": -0.8}, "emptiest_Si_site_before_it_was_emptied": {"height_A": -1.41, "neighbours_A": {"Si": [2.42, 2.46, 2.56, 2.62, 2.86, 2.99], "Ti": [2.65, 2.68]}, "next_atom_beyond_those_A": 3.12, "Voronoi_volume_A3": 15.4}, "nearest_atom_to_that_site_now_A": 2.19, "Cl_to_that_A": 2.9, "host_atoms_well_off_their_sites": 1, "over_the_lowest_form_eV": {"r²SCAN": 0.0}}, {"form": "B", "Cl": {"height_A": -1.38, "neighbours_A": {"Ti": [2.31, 2.55, 2.63, 2.99], "Si": [2.79, 2.93, 2.99]}, "next_atom_beyond_those_A": 3.19, "Voronoi_volume_A3": 17.9, "from_the_nearest_Si_site_A": 0.33, "Bader_charge_e": -0.82}, "emptiest_Si_site_before_it_was_emptied": {"height_A": -3.27, "neighbours_A": {"Si": [2.53, 2.54, 2.67, 2.73, 2.94, 2.97, 3.19, 3.23, 3.26], "Ti": [2.55, 2.68, 2.69, 2.76, 2.8]}, "next_atom_beyond_those_A": 4.11, "Voronoi_volume_A3": 14.2}, "nearest_atom_to_that_site_now_A": 2.49, "Cl_to_that_A": 2.76, "over_the_lowest_form_eV": {"r²SCAN": 1.96}}, {"form": "C", "Cl": {"height_A": -3.1, "neighbours_A": {"Ti": [2.5, 2.66, 2.67, 2.71, 2.8], "Si": [2.84, 2.87, 2.88, 2.99, 3.12, 3.21, 3.34, 3.34]}, "next_atom_beyond_those_A": 4.02, "Voronoi_volume_A3": 16.7, "from_the_nearest_Si_site_A": 0.19}, "emptiest_Si_site_before_it_was_emptied": {"height_A": -1.22, "neighbours_A": {"Si": [2.39, 2.55, 2.6, 2.91, 2.97, 3.05, 3.12], "Ti": [2.5, 2.6, 2.66, 2.72], "C": [3.11]}, "next_atom_beyond_those_A": 3.46, "Voronoi_volume_A3": 14.5}, "nearest_atom_to_that_site_now_A": 2.41, "Cl_to_that_A": 2.79, "host_atoms_well_off_their_sites": 1, "over_the_lowest_form_eV": {"r²SCAN": 2.8}}], "main_hops": [{"hop": 1, "between_forms": ["C", "one that isn't listed"], "atoms_that_move_A": [["Si", 3.09]], "Si_at_the_top": {"height_A": -0.99, "neighbours_A": {"Si": [2.29, 2.46, 2.72, 2.9], "Ti": [2.55, 2.57], "Cl": [2.77]}, "next_atom_beyond_those_A": 3.1, "Voronoi_volume_A3": 16.4, "Bader_charge_e": -0.48}, "top_over_the_lowest_form_eV": {"r²SCAN": 2.82}}, {"hop": 2, "between_forms": ["one that isn't listed", "one that isn't listed"], "atoms_that_move_A": [["Si", 2.77], ["Si", 2.26], ["Si", 1.37]], "Si_at_the_top": {"height_A": -1.83, "neighbours_A": {"Si": [2.32, 2.43, 2.71, 2.79], "Ti": [2.54, 2.55, 2.73], "Cl": [2.93]}, "next_atom_beyond_those_A": 3.09, "Voronoi_volume_A3": 15.2, "Bader_charge_e": -0.36}, "top_over_the_lowest_form_eV": {"r²SCAN": 2.84}}, {"hop": 3, "between_forms": ["one that isn't listed", "one that isn't listed"], "atoms_that_move_A": [["Si", 2.42]], "Si_at_the_top": {"height_A": -1.95, "neighbours_A": {"Si": [2.43, 2.62, 2.65, 2.73], "Ti": [2.48, 2.87]}, "next_atom_beyond_those_A": 3.12, "Voronoi_volume_A3": 18.1, "Bader_charge_e": -0.41}, "top_over_the_lowest_form_eV": {"r²SCAN": 2.85}}, {"hop": 4, "between_forms": ["C", "B"], "atoms_that_move_A": [["Cl", 2.59]], "Cl_at_the_top": {"height_A": -2.62, "neighbours_A": {"Ti": [2.37, 2.41]}, "next_atom_beyond_those_A": 2.8, "Voronoi_volume_A3": 19.0}, "top_over_its_two_ends_eV": {"r²SCAN": [0.08, 0.92]}, "top_over_the_lowest_form_eV": {"r²SCAN": 2.88}}], "lowest_route_along_[110]": {"hops_in_a_repeat": 35, "repeat_A": {"[110]": 7.16, "the normal to [110]": 4.13}, "highest_hop": 4, "migration_barrier_eV": {"r²SCAN": 2.88, "PBEsol": 2.94, "RPBE": 2.62}}, "lowest_route_along_the_normal_to_[110]": {"hops_in_a_repeat": 35, "repeat_A": {"[110]": 7.16, "the normal to [110]": 4.13}, "highest_hop": 4, "migration_barrier_eV": {"r²SCAN": 2.88, "PBEsol": 2.94, "RPBE": 2.62}}}], "result": {"in the perfect crystal": {"migration_barrier_eV": {"r²SCAN": 1.16, "PBEsol": 1.19, "RPBE": 1.13}}, "along [110]": {"migration_barrier_eV": {"r²SCAN": 2.88, "PBEsol": 2.94, "RPBE": 2.62}}, "along the normal to [110]": {"migration_barrier_eV": {"r²SCAN": 2.88, "PBEsol": 2.94, "RPBE": 2.62}}, "segregation_energy_eV_negative_if_bound": {"r²SCAN": -3.0, "PBEsol": -2.84, "RPBE": -2.79}, "easiest_top_over_the_lowest_state_in_the_perfect_crystal_eV": {"r²SCAN": -0.12, "PBEsol": 0.11, "RPBE": -0.17}, "easiest_direction_less_the_perfect_crystal_eV": {"r²SCAN": 1.73, "PBEsol": 1.75, "RPBE": 1.5}, "agreement": "The methods agree on the sign. In r²SCAN, PBEsol and RPBE the migration barrier is higher along the interface. They span 0.25 eV, or 14% of the largest.", "with_the_segregation_energy_counted": {"about": "That difference plus the segregation energy is the change in the activation energy of the flux that this defect carries, while it's dilute and in equilibrium with the perfect crystal. A strongly bound one soon fills its sites, and then gains less. Another defect may carry more.", "easiest_direction_less_the_perfect_crystal_eV": {"r²SCAN": -1.28, "PBEsol": -1.08, "RPBE": -1.29}, "agreement": "The methods agree on the sign. In r²SCAN, PBEsol and RPBE that flux has a lower activation energy along the interface. They span 0.21 eV, or 16% of the largest."}, "log10_rates": {"about": "The common logarithm of (kT/h) exp(−E/kT), per second, with that migration barrier as E. The prefactor is assumed, and entropies and correlation are left out, so it may be off by a few powers of ten. It's for a defect that is already there.", "at_100_C": {"easiest direction": {"r²SCAN": -26.0, "PBEsol": -26.8, "RPBE": -22.5, "spread": 4.3}, "perfect crystal": {"r²SCAN": -2.8, "PBEsol": -3.2, "RPBE": -2.4, "spread": 0.8}}, "at_400_C": {"easiest direction": {"r²SCAN": -8.4, "PBEsol": -8.9, "RPBE": -6.5, "spread": 2.4}, "perfect crystal": {"r²SCAN": 4.5, "PBEsol": 4.2, "RPBE": 4.7, "spread": 0.5}}}}, "structures": {"of": "Cl in place of Si, with one Si vacancy, at the interface, relaxed in r²SCAN", "cell_A": [[7.1153, 4.1324, 0.0], [-7.1577, 4.1324, 0.0], [-0.29, -1.2874, 25.1803]], "interface_at_z_A": 12.59, "symbols": "Ti Ti Ti C C C C C C C Si Si Si Si Si Si Si Si Si Si Si Si Si Ti Ti Ti Ti Ti Ti Ti Ti Ti Ti Ti Ti Ti Ti Ti Ti Ti C C C C C C C C C C C C C C C C C C C C C Ti Si Si Si Si Si Si Si Si Si Si Si Si Si Si Si Si Si Si Si Si Si Si Si Si Si Si Si Si Si Si Si Si Si Si Si Si Si Si Si Si Si Si Si Si Si Si Si Si Si Si Si Si Si Si Si Cl", "lowest_form_A": [[0.91, 5.34, 23.76], [-1.34, 1.06, 23.67], [3.35, 1.14, 23.97], [0.28, 1.77, 21.86], [3.36, 1.15, 21.79], [2.33, 4.12, 21.94], [-0.73, 4.65, 21.86], [5.43, 3.49, 21.93], [-2.76, 2.28, 21.94], [-5.85, 2.92, 21.94], [0.93, 2.02, 23.76], [2.78, 3.62, 23.83], [5.71, 2.69, 23.83], [1.05, -0.41, 23.82], [-3.17, 2.8, 23.84], [-1.38, 4.42, 23.72], [-0.02, -0.04, 21.26], [-4.13, 3.52, 21.3], [2.01, 2.32, 21.26], [-1.06, 2.91, 21.24], [-2.12, 5.86, 21.26], [4.02, 4.67, 21.3], [0.96, 5.28, 21.22], [0.1, 4.54, 0.62], [4.78, 4.54, 0.74], [-4.58, 4.5, 0.74], [2.5, 4.57, 2.92], [0.16, 0.41, 2.92], [-2.24, 4.5, 2.92], [1.35, 2.52, 5.01], [-1.03, 6.63, 5.04], [-3.39, 2.52, 5.03], [3.76, 2.52, 7.19], [1.34, 6.65, 7.24], [-0.98, 2.51, 7.14], [-4.5, 4.62, 9.32], [0.24, 4.64, 9.34], [4.95, 4.64, 9.25], [2.5, 4.59, 11.53], [5.4, 3.33, 11.73], [-3.83, 5.23, 14.43], [-0.77, 4.61, 14.34], [5.36, 3.44, 14.28], [2.29, 4.07, 14.26], [-5.86, 2.89, 14.44], [0.27, 1.69, 14.24], [-2.82, 2.28, 14.46], [-2.46, 4.07, 16.89], [0.61, 3.47, 16.83], [-0.44, 6.42, 16.86], [3.67, 2.9, 16.85], [-4.49, 1.69, 16.89], [1.64, 0.54, 16.88], [-1.41, 1.1, 16.84], [-1.09, 2.89, 19.35], [1.98, 2.33, 19.36], [0.94, 5.26, 19.36], [-2.11, 5.86, 19.37], [4.02, 4.66, 19.4], [-4.15, 3.47, 19.39], [-0.04, -0.05, 19.37], [-1.99, 4.49, 11.36], [2.43, 3.11, 0.9], [2.52, 6.0, 0.75], [0.04, 7.27, 0.81], [0.15, 1.79, 0.78], [-2.29, 3.04, 0.75], [-2.24, 5.95, 0.89], [2.55, 1.76, 2.92], [4.88, 3.17, 2.93], [0.17, 5.92, 2.87], [-4.66, 3.15, 2.92], [-2.17, 1.78, 2.92], [0.1, 3.16, 2.86], [-3.43, 5.25, 5.04], [3.75, 3.9, 5.05], [1.31, 5.25, 5.07], [-5.75, 3.87, 5.04], [-1.03, 1.11, 5.04], [-0.98, 3.92, 5.04], [-3.34, 3.92, 7.16], [-1.05, 5.27, 7.21], [1.4, 3.9, 7.18], [3.7, 5.26, 7.15], [6.16, 3.9, 7.16], [1.42, 1.1, 7.1], [-2.22, 3.17, 9.26], [2.56, 3.18, 9.35], [2.66, 5.98, 9.31], [-2.15, 6.08, 9.37], [0.35, 1.71, 9.12], [-4.27, 3.18, 11.5], [-2.26, 1.78, 11.49], [3.09, 2.04, 11.45], [0.56, 6.42, 11.55], [-4.17, 3.46, 13.82], [-1.2, 2.83, 13.71], [-2.16, 5.76, 13.72], [2.03, 2.24, 13.66], [0.9, 5.3, 13.77], [-0.03, -0.11, 13.66], [4.02, 4.7, 13.73], [-2.79, 2.29, 16.3], [0.28, 1.7, 16.19], [-0.77, 4.64, 16.24], [-3.82, 5.25, 16.28], [2.3, 4.07, 16.21], [-5.85, 2.89, 16.29], [5.36, 3.47, 16.21], [-1.4, 1.12, 18.74], [1.65, 0.54, 18.77], [0.61, 3.48, 18.73], [-2.45, 4.08, 18.77], [3.68, 2.91, 18.75], [-4.47, 1.71, 18.77], [-0.43, 6.44, 18.74], [0.12, -0.74, 9.45], [0.26, 3.44, 11.42]], "top_of_the_easiest_route_A": [[0.91, 5.34, 23.76], [-1.34, 1.06, 23.67], [3.35, 1.14, 23.97], [0.28, 1.77, 21.86], [3.36, 1.15, 21.79], [2.33, 4.12, 21.94], [-0.73, 4.65, 21.86], [5.43, 3.49, 21.93], [-2.76, 2.28, 21.94], [-5.85, 2.92, 21.94], [0.93, 2.02, 23.76], [2.78, 3.62, 23.83], [5.71, 2.69, 23.83], [1.05, -0.41, 23.82], [-3.17, 2.8, 23.84], [-1.38, 4.42, 23.72], [-0.02, -0.04, 21.26], [-4.13, 3.52, 21.3], [2.01, 2.32, 21.26], [-1.06, 2.91, 21.24], [-2.12, 5.86, 21.26], [4.02, 4.67, 21.3], [0.96, 5.28, 21.22], [0.08, 4.51, 0.62], [4.76, 4.53, 0.73], [-4.59, 4.48, 0.73], [2.47, 4.54, 2.9], [0.13, 0.38, 2.9], [-2.28, 4.48, 2.91], [1.31, 2.49, 5.02], [-1.08, 6.58, 5.02], [-3.43, 2.47, 5.0], [3.69, 2.49, 7.2], [1.3, 6.61, 7.2], [-1.08, 2.46, 7.11], [-4.67, 4.54, 9.26], [0.19, 4.54, 9.33], [4.99, 4.59, 9.3], [2.27, 4.27, 11.81], [5.38, 3.12, 11.74], [-3.83, 5.26, 14.46], [-0.74, 4.65, 14.47], [5.37, 3.44, 14.28], [2.31, 4.09, 14.29], [-5.85, 2.91, 14.44], [0.29, 1.71, 14.32], [-2.76, 2.32, 14.32], [-2.45, 4.07, 16.9], [0.63, 3.48, 16.86], [-0.42, 6.45, 16.88], [3.68, 2.92, 16.86], [-4.46, 1.71, 16.86], [1.65, 0.54, 16.9], [-1.41, 1.12, 16.83], [-1.09, 2.9, 19.36], [1.98, 2.33, 19.37], [0.96, 5.27, 19.36], [-2.1, 5.86, 19.37], [4.03, 4.67, 19.4], [-4.14, 3.47, 19.4], [-0.04, -0.04, 19.38], [-2.23, 4.44, 11.33], [2.41, 3.09, 0.89], [2.5, 5.98, 0.74], [0.02, 7.25, 0.79], [0.14, 1.77, 0.77], [-2.31, 3.02, 0.74], [-2.25, 5.93, 0.88], [2.51, 1.74, 2.91], [4.85, 3.14, 2.91], [0.13, 5.89, 2.86], [-4.7, 3.13, 2.9], [-2.2, 1.75, 2.9], [0.06, 3.13, 2.86], [-3.48, 5.22, 5.05], [3.7, 3.84, 5.01], [1.25, 5.22, 5.03], [-5.79, 3.84, 5.02], [-1.08, 1.05, 5.02], [-1.01, 3.89, 5.03], [-3.46, 3.83, 7.15], [-1.14, 5.21, 7.2], [1.41, 3.95, 7.17], [3.71, 5.15, 7.05], [6.12, 3.83, 7.16], [1.29, 1.06, 7.1], [-2.16, 3.32, 9.17], [-2.29, 6.03, 9.37], [2.32, 2.96, 9.42], [0.05, 7.2, 9.41], [0.19, 1.88, 9.13], [-4.82, 3.88, 11.65], [3.09, 1.99, 11.45], [0.18, 5.71, 11.57], [-4.16, 3.51, 13.82], [-1.06, 2.95, 13.7], [-2.14, 5.72, 13.77], [2.0, 2.27, 13.71], [0.9, 5.3, 13.83], [-0.02, -0.08, 13.7], [4.05, 4.7, 13.66], [-2.76, 2.31, 16.24], [0.3, 1.71, 16.23], [-0.75, 4.66, 16.31], [-3.82, 5.27, 16.3], [2.32, 4.08, 16.22], [-5.84, 2.91, 16.3], [5.38, 3.47, 16.21], [-1.4, 1.13, 18.74], [1.66, 0.55, 18.78], [0.63, 3.48, 18.75], [-2.45, 4.08, 18.77], [3.69, 2.91, 18.76], [-4.45, 1.72, 18.76], [-0.42, 6.46, 18.76], [-0.02, 3.08, 11.45], [0.09, 0.66, 11.21], [2.98, 5.64, 9.97]]}, "run_times": ["search for forms and paths on the learned potential PET-MAD (118 atoms): 1,859 s on 16 vCPUs (AMD EPYC).", "r²SCAN relaxations of forms, paths and saddles in the DFT code, 18 runs (118 atoms): 9 to 157 s each on one H100.", "force constants on the learned potential PET-MAD, from which DFT's optimiser starts, 11 runs (118 atoms): 30 to 353 s each on 8 vCPUs (AMD EPYC, Intel Xeon).", "search for forms and paths on the learned potential PET-MAD, 16 runs (95 to 118 atoms): 2 to 512 s each on 8 vCPUs (AMD EPYC, Intel Xeon).", "r²SCAN single point, with a search for lower electronic states, in the DFT code, 16 runs (95 to 119 atoms): 231 to 948 s each on 8 vCPUs (AMD EPYC, AMD EPYC 9755, Intel Xeon).", "PBEsol stresses of the perfect crystal, for its lattice, in the DFT code (6 atoms): 76 s on 16 vCPUs (AMD EPYC).", "PBEsol single point, with a search for lower electronic states, in the DFT code, 7 runs (95 to 119 atoms): 175 to 456 s each on 8 vCPUs (AMD EPYC, AMD EPYC 9755, Intel Xeon).", "RPBE stresses of the perfect crystal, for its lattice, in the DFT code (6 atoms): 59 s on 16 vCPUs (AMD EPYC).", "RPBE single point, with a search for lower electronic states, in the DFT code, 7 runs (95 to 119 atoms): 149 to 333 s each on 8 vCPUs (AMD EPYC, AMD EPYC 9755, Intel Xeon).", "r²SCAN relaxations of forms, paths and saddles in the DFT code, 8 runs (95 atoms): 155 to 561 s each on 8 vCPUs (AMD EPYC, AMD EPYC 9755, Intel Xeon 6975P-C)."]}